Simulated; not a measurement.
{"reaction": "GeCl4 + SiH2Cl2 → GeHCl3 + SiHCl3", "what": "Exchange of ligands in the gas: Cl on Ge changes places with H on the Si of SiH2Cl2.", "about": "One reaction of two uncharged molecules in the gas. The first is a precursor for atomic layer or chemical vapour deposition, a fragment of one or the product of its earlier exchanges, and the other a co-reactant, etchant, by-product or radical that it may meet. Such reactions run where doses overlap, and are only analogues of those on a surface. The reaction was listed by rule, so the same pair may react faster in another way, and its molecules may never have been made. Each is taken as a monomer, though some, such as BH3 and many of Al's, dimerise. Formulas show which atoms are joined, and no multiple bonds.", "method": {"program": "PySCF 2.15.1, in Gaussian basis sets with density fitting. Elements beyond Kr have scalar-relativistic core potentials, and lighter ones no relativity.", "search": "The learned potential OrbMol-v2 searched each molecule's shapes, conformers and spins. It sought the path from random guesses with the bonds half made, and by drawing the free molecules together, and followed each saddle down on both sides. Isomers of one complex are taken to interconvert freely.", "structures": "The lowest few forms of each molecule and the lowest path's saddles were relaxed in ωB97X-D3(BJ), in def2-TZVP with def2-SVP on C and H. So were that path's intermediates, and the reactants' complex and the deepest one where the potential binds them by over 34 kJ/mol, in one whole spin. That functional also gave the harmonic vibrations (by finite differences), the dipoles, the Mayer bond orders and the Hirshfeld charges, whose free atoms are spherical, spin-restricted Hartree–Fock ones.", "energies": "Single points on those structures in def2-TZVPD, with no counterpoise correction. ωB97M-V is the main method, and each molecule has the spin that is lowest in it. Open shells are unrestricted, and so is a singlet saddle, pair's complex or molecule with a partly filled d shell, where ωB97X-D3(BJ) finds that lower. Those states were tested for stability only in that functional, from which the others start. The d⁰ molecules of Cr, Ru and Os were tested too, unless a doubt says otherwise, but are taken as open shells only where all four functionals prefer that by 8 kJ/mol or more, since exact exchange favours it. Other singlet molecules are restricted and untested. r²SCAN has no exact exchange, and usually puts barriers too low. Spin–orbit coupling is left out, but for the levels of free O, OH and halogen atoms, which are from separate first-order PBE0 runs in our DFT code.", "CCSD(T)": "On restricted Hartree–Fock orbitals with a frozen core, in def2-TZVPP, plus MP2's change on going to def2-QZVPP. It isn't extrapolated to a complete basis. Transition metals' outer s and p shells, and the d shells of Ga to Br and In to I, are correlated in these valence bases with no counterpoise correction, which overbinds their saddles and complexes (by up to 26 kJ/mol, or 39%, in a few tests in MP2).", "thermal_terms": "Ideal gases at 1 bar, of rigid rotors with unscaled harmonic vibrations, each in one conformer. The entropy of modes under about 100 cm⁻¹ is damped by Grimme's formula. All the methods share these terms.", "rates": "Transition-state theory from the free reactants over each saddle, with Eckart's tunnelling. That is in series with their meeting, as hard spheres 5 Å across, and with the products' parting, by detailed balance with such a meeting (or for a single product, with its falling apart at kT/h). They're forward rates, in the limit of high pressure, with any complex in a steady state. An error of 10 kJ/mol changes one eightfold at 300 °C. The shared entropies' error can be tenfold too, and isn't in the spread."}, "known_errors": ["Against measurements on small molecules, ωB97M-V missed three of our five marks. Its reaction enthalpies are off by 7 kJ/mol on average (8%) in 27 cases with no transition metal, which passed, and by 20 (24%) in 14 with one, which missed. Its 16 rates of abstraction are off threefold on average, which passed. Its 12 other rates are off twentyfold, and their changes between like cases by 106%, which missed. The worst are its only two of transition metals: Ti(NMe2)4 with NH3 is ten million times too slow, for no known reason, and Fe(CO)4 with H2, which changes spin, 20,000 times too fast. Its 20 activation energies are off by 7 kJ/mol (42%), which missed. In that order CCSD(T), which lacks that Ti case, is off by 6%, 16%, elevenfold, eightfold and 21%. Four more cases have no calculated rate. Nearly all the rates are of silanes and germanes, and none is of Mo, W, Ru, Rh or Ir, nor of an exchange between centres, a silylation, an addition to an oxo or a transfer of O.", "In 47 random cases with a rate, most of them small, a separate search from other random starts gave one over ten times higher in 1 (2%), by 300,000 times, and over ten times lower in 2.", "DFT refines only the potential's lowest saddle for a stage, unless that fails. "], "molecules": {"GeCl4": {"spin": "singlet", "reacting_bonds": ["Ge–Cl 2.11 Å, order 1.12"], "charges_e": ["Ge +0.42"], "dipole_D": 0.0, "symmetry_number": 12}, "SiH2Cl2": {"spin": "singlet", "reacting_bonds": ["Si–H 1.47 Å, order 0.94"], "charges_e": ["Si +0.35"], "dipole_D": 1.23, "symmetry_number": 2}, "GeHCl3": {"spin": "singlet", "reacting_bonds": ["Ge–H 1.52 Å, order 0.91"], "charges_e": ["Ge +0.41"], "dipole_D": 1.5, "symmetry_number": 3}, "SiHCl3": {"spin": "singlet", "reacting_bonds": ["Si–Cl 2.03 Å, order 1.22"], "charges_e": ["Si +0.35"], "dipole_D": 0.83, "symmetry_number": 3}}, "reaction_enthalpy_at_298_K_kJ_mol": {"ωB97M-V": -35.9, "PW6B95-D3(BJ)": -34.8, "PBE0-D3(BJ)": -35.0, "r²SCAN-D4": -35.7, "CCSD(T)": -34.0, "range": "1.9 kJ/mol, 5% of their mean size", "signs": "agree"}, "of_which_zero_point_kJ_mol": 0.7, "reaction_entropy_at_298_K_J_mol_K": 8.7, "ωB97M-V_reaction_free_energy_at_1_bar_kJ_mol": {"100 °C": -39.2, "200 °C": -40.2, "300 °C": -41.2, "400 °C": -42.3}, "paths": [{"whole_spin": "singlet", "tries": 192, "path": "The lowest found. A lower one may exist.", "stages": [{"saddle_between": "the reactants' complex and the products' complex, by descents in DFT", "imaginary_mode_cm-1": "162i", "enthalpy_over_the_free_reactants_at_298_K_kJ_mol": {"ωB97M-V": 167.7, "PW6B95-D3(BJ)": 154.9, "PBE0-D3(BJ)": 148.8, "r²SCAN-D4": 149.5, "CCSD(T)": 174.3, "range": "25.5 kJ/mol, 16% of their mean size", "signs": "agree"}, "of_which_zero_point_kJ_mol": 4.1, "entropy_at_298_K_J_mol_K": -165.6, "parting": ["Ge–Cl 2.34 Å, order 0.58", "Si–H 1.65 Å, order 0.47"], "forming": ["Ge–H 1.71 Å, order 0.45", "Si–Cl 2.28 Å, order 0.71"], "other_bonds_between_the_two": ["Ge–Si 3.02 Å, order 0.14"], "charge_on_the_first_reactants_atoms_e": 0.05, "structure_Å": "Cl 0.00 0.00 0.00; Ge 0.95 1.34 -1.34; Cl 2.76 0.53 -2.59; Cl 2.31 2.35 -0.01; Cl -0.13 2.98 -2.13; Cl 0.04 0.79 -5.10; Si 1.07 -0.41 -3.80; H 0.28 0.40 -2.61; H 2.09 -0.99 -4.68; Cl 0.18 -2.09 -3.05"}]}], "rates": {"°C": [100, 200, 300, 400], "log10_rate_constant_cm3_per_molecule_and_s": {"ωB97M-V": [-38.7, -33.7, -30.4, -28.1], "PW6B95-D3(BJ)": [-36.9, -32.2, -29.2, -27.1], "PBE0-D3(BJ)": [-36.0, -31.6, -28.7, -26.6], "r²SCAN-D4": [-36.1, -31.6, -28.7, -26.7], "CCSD(T)": [-39.6, -34.4, -31.0, -28.6], "range": [3.6, 2.8, 2.3, 2.0]}, "ωB97M-V_log10_chance_per_collision": [-29.1, -24.1, -20.9, -18.6], "ωB97M-V_limited_at_300_°C_by": "a saddle", "ωB97M-V_tunnelling_factor_at_the_highest_saddle": [1.0, 1.0, 1.0, 1.0]}, "run_times": ["search over shapes, conformers and spins, with the learned potential OrbMol-v2, 4 runs (5 atoms): 13 to 15 s each on 4 vCPUs (AMD EPYC, Intel Xeon).", "ωB97X-D3(BJ) relaxations and vibrations, and single points in four functionals, in PySCF, 3 runs (5 atoms): 82 to 176 s each on 8 vCPUs (AMD EPYC, Intel Xeon).", "ωB97X-D3(BJ) relaxations and vibrations, and single points in four functionals, in PySCF (5 atoms): 66 s on 4 vCPUs (AMD EPYC).", "search for a reaction's path, with the learned potential OrbMol-v2, 2 runs (10 atoms): 162 to 318 s each on 16 vCPUs (AMD EPYC).", "ωB97X-D3(BJ) saddle search and vibrations, and single points in four functionals, in PySCF (10 atoms): 2,018 s on 16 vCPUs (AMD EPYC).", "CCSD(T) in a triple-zeta basis, and MP2 in that and a quadruple-zeta one, in PySCF (10 atoms): 1,678 s on 32 vCPUs (AMD EPYC).", "CCSD(T) in a triple-zeta basis, and MP2 in that and a quadruple-zeta one, in PySCF, 2 runs (5 atoms): 159 to 247 s each on 8 vCPUs (AMD EPYC).", "CCSD(T) in a triple-zeta basis, and MP2 in that and a quadruple-zeta one, in PySCF, 2 runs (5 atoms): 63 to 143 s each on 4 vCPUs (AMD EPYC)."]}